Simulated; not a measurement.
{"series": "Ordered monolayers: R–PO(OH)₂ → RPO₃H* + H*; bare monoclinic WO₃(001); 1.84 molecules per nm²", "what_changes": "the tail", "about": "These values are gathered from the members' own records, and the series may have further members that aren't given here. A pair of members is compared in the methods that have both. The methods disagree on it if two put it in opposite orders, each by more than any stated margin, and it's otherwise too close to tell if one is within that margin. Signs are counted likewise. A percentage is null where the mean size is within the margin. Agreement between methods doesn't show that they're right.", "quantities": [{"quantity": "the energy of the equation, per molecule, in eV", "methods_and_checks": ["Plane-wave PAW DFT in VASP 6.6.1, at 0 K with no vibrations. rev-vdW-DF2 relaxed the structures, and r²SCAN+rVV10, optB88-vdW and BEEF-vdW are single points on those. These calculations missed our marks against measured monolayers, as their changes of work function are off by 69 to 87%, mostly too negative, and their energies are unchecked. A second, harder search of 55 random layers found a packing over 0.1 eV lower for 3 of them, by up to 0.3 eV (16%). It moved their changes of work function, which depend strongly on the packing, by about 0.14 eV (12%) on average, and by up to 1.6 eV."], "members": [{"member": "R = ethyl", "note": "Protons moved as it relaxed. In each cell the molecules have given none to the face, where by the equation they give 1. The values are of the relaxed structure.", "rev-vdW-DF2": -2.12, "r²SCAN+rVV10": -2.26, "optB88-vdW": -2.3, "BEEF-vdW": -1.56}, {"member": "R = butyl", "note": "Protons moved as it relaxed. In each cell the molecules have given none to the face, where by the equation they give 1. The values are of the relaxed structure.", "rev-vdW-DF2": -2.36, "r²SCAN+rVV10": -2.53, "optB88-vdW": -2.64, "BEEF-vdW": -1.7}, {"member": "R = 1H,1H,2H,2H-perfluorohexyl", "note": "Protons moved as it relaxed. In each cell the molecules have given none to the face, where by the equation they give 1. The values are of the relaxed structure.", "rev-vdW-DF2": -2.47, "r²SCAN+rVV10": -2.71, "optB88-vdW": -2.87, "BEEF-vdW": -1.95}, {"member": "R = pentafluorophenyl", "note": "Protons moved as it relaxed. In each cell the molecules have given none to the face, where by the equation they give 1. The values are of the relaxed structure.", "rev-vdW-DF2": -2.15, "r²SCAN+rVV10": -2.32, "optB88-vdW": -2.42, "BEEF-vdW": -1.66}, {"member": "R = phenyl", "note": "Protons moved as it relaxed. In each cell the molecules have given none to the face, where by the equation they give 1. The values are of the relaxed structure.", "rev-vdW-DF2": -2.21, "r²SCAN+rVV10": -2.36, "optB88-vdW": -2.44, "BEEF-vdW": -1.64}, {"member": "R = benzyl", "note": "Protons moved as it relaxed. In each cell the molecules have given none to the face, where by the equation they give 1. The values are of the relaxed structure.", "rev-vdW-DF2": -2.25, "r²SCAN+rVV10": -2.41, "optB88-vdW": -2.54, "BEEF-vdW": -1.67}, {"member": "R = octyl", "note": "Protons moved as it relaxed. In each cell the molecules have given none to the face, where by the equation they give 1. The values are of the relaxed structure.", "rev-vdW-DF2": -2.54, "r²SCAN+rVV10": -2.68, "optB88-vdW": -2.91, "BEEF-vdW": -1.99}, {"member": "R = 1H,1H,2H,2H-perfluorodecyl", "note": "Protons moved as it relaxed. In each cell the molecules have given none to the face, where by the equation they give 1. The values are of the relaxed structure.", "rev-vdW-DF2": -2.66, "r²SCAN+rVV10": -2.93, "optB88-vdW": -3.26, "BEEF-vdW": -2.31}, {"member": "R = 11-aminoundecyl", "note": "Protons moved as it relaxed. In each cell the molecules have given none to the face, where by the equation they give 1. The values are of the relaxed structure.", "rev-vdW-DF2": -2.81, "r²SCAN+rVV10": -2.96, "optB88-vdW": -3.31, "BEEF-vdW": -2.24}, {"member": "R = 11-hydroxyundecyl", "note": "Protons moved as it relaxed. In each cell the molecules have given none to the face, where by the equation they give 1. The values are of the relaxed structure.", "rev-vdW-DF2": -2.83, "r²SCAN+rVV10": -2.96, "optB88-vdW": -3.31, "BEEF-vdW": -2.28}, {"member": "R = undec-10-enyl", "note": "Protons moved as it relaxed. In each cell the molecules have given none to the face, where by the equation they give 1. The values are of the relaxed structure.", "rev-vdW-DF2": -2.72, "r²SCAN+rVV10": -2.85, "optB88-vdW": -3.17, "BEEF-vdW": -2.17}, {"member": "R = undecyl", "note": "Protons moved as it relaxed. In each cell the molecules have given none to the face, where by the equation they give 1. The values are of the relaxed structure.", "rev-vdW-DF2": -2.74, "r²SCAN+rVV10": -2.86, "optB88-vdW": -3.2, "BEEF-vdW": -2.21}, {"member": "R = 12,12,12-trifluorododecyl", "note": "Protons moved as it relaxed. In each cell the molecules have given none to the face, where by the equation they give 1. The values are of the relaxed structure.", "rev-vdW-DF2": -2.88, "r²SCAN+rVV10": -3.01, "optB88-vdW": -3.41, "BEEF-vdW": -2.38}, {"member": "R = biphenyl-4-yl", "note": "Protons moved as it relaxed. In each cell the molecules have given none to the face, where by the equation they give 1. The values are of the relaxed structure.", "rev-vdW-DF2": -2.44, "r²SCAN+rVV10": -2.6, "optB88-vdW": -2.82, "BEEF-vdW": -1.87}, {"member": "R = dodecyl", "note": "Protons moved as it relaxed. In each cell the molecules have given none to the face, where by the equation they give 1. The values are of the relaxed structure.", "rev-vdW-DF2": -2.83, "r²SCAN+rVV10": -2.94, "optB88-vdW": -3.33, "BEEF-vdW": -2.3}, {"member": "R = octadecyl", "note": "Protons moved as it relaxed. In each cell the molecules have given none to the face, where by the equation they give 1. The values are of the relaxed structure.", "rev-vdW-DF2": -3.29, "r²SCAN+rVV10": -3.38, "optB88-vdW": -3.98, "BEEF-vdW": -2.7}], "agreement": {"margin": 0.1, "all methods": {"on_each_member's_sign": {"agree": 16, "disagree": 0}, "on_each_pair's_order": {"agree": 90, "disagree": 0, "too_close_to_tell": 30}}, "r²SCAN+rVV10 against rev-vdW-DF2": {"on_each_member's_sign": {"agree": 16, "disagree": 0}, "on_each_pair's_order": {"agree": 93, "disagree": 0, "too_close_to_tell": 27}, "mean_difference": -0.154, "mean_absolute_difference_as_percent_of_the_mean_size": 6.0, "mean_absolute_difference_in_changes_between_members_as_percent_of_their_mean_size": 12.8}, "optB88-vdW against rev-vdW-DF2": {"on_each_member's_sign": {"agree": 16, "disagree": 0}, "on_each_pair's_order": {"agree": 94, "disagree": 0, "too_close_to_tell": 26}, "mean_difference": -0.413, "mean_absolute_difference_as_percent_of_the_mean_size": 16.0, "mean_absolute_difference_in_changes_between_members_as_percent_of_their_mean_size": 44.0}, "BEEF-vdW against rev-vdW-DF2": {"on_each_member's_sign": {"agree": 16, "disagree": 0}, "on_each_pair's_order": {"agree": 91, "disagree": 0, "too_close_to_tell": 29}, "mean_difference": 0.542, "mean_absolute_difference_as_percent_of_the_mean_size": 21.0, "mean_absolute_difference_in_changes_between_members_as_percent_of_their_mean_size": 17.5}}}, {"quantity": "the change of work function, in eV", "methods_and_checks": ["Plane-wave PAW DFT in VASP 6.6.1, at 0 K with no vibrations. rev-vdW-DF2 relaxed the structures, and r²SCAN+rVV10, optB88-vdW and BEEF-vdW are single points on those. These calculations missed our marks against measured monolayers, as their changes of work function are off by 69 to 87%, mostly too negative, and their energies are unchecked. A second, harder search of 55 random layers found a packing over 0.1 eV lower for 3 of them, by up to 0.3 eV (16%). It moved their changes of work function, which depend strongly on the packing, by about 0.14 eV (12%) on average, and by up to 1.6 eV."], "members": [{"member": "R = ethyl", "note": "Protons moved as it relaxed. In each cell the molecules have given none to the face, where by the equation they give 1. The values are of the relaxed structure.", "rev-vdW-DF2": -1.17, "r²SCAN+rVV10": -1.18, "optB88-vdW": -1.17, "BEEF-vdW": -1.17}, {"member": "R = butyl", "note": "Protons moved as it relaxed. In each cell the molecules have given none to the face, where by the equation they give 1. The values are of the relaxed structure.", "rev-vdW-DF2": -1.19, "r²SCAN+rVV10": -1.2, "optB88-vdW": -1.19, "BEEF-vdW": -1.18}, {"member": "R = 1H,1H,2H,2H-perfluorohexyl", "note": "Protons moved as it relaxed. In each cell the molecules have given none to the face, where by the equation they give 1. The values are of the relaxed structure.", "rev-vdW-DF2": -0.48, "r²SCAN+rVV10": -0.49, "optB88-vdW": -0.48, "BEEF-vdW": -0.49}, {"member": "R = pentafluorophenyl", "note": "Protons moved as it relaxed. In each cell the molecules have given none to the face, where by the equation they give 1. The values are of the relaxed structure.", "rev-vdW-DF2": -0.76, "r²SCAN+rVV10": -0.78, "optB88-vdW": -0.76, "BEEF-vdW": -0.76}, {"member": "R = phenyl", "note": "Protons moved as it relaxed. In each cell the molecules have given none to the face, where by the equation they give 1. The values are of the relaxed structure.", "rev-vdW-DF2": -1.24, "r²SCAN+rVV10": -1.25, "optB88-vdW": -1.25, "BEEF-vdW": -1.25}, {"member": "R = benzyl", "note": "Protons moved as it relaxed. In each cell the molecules have given none to the face, where by the equation they give 1. The values are of the relaxed structure.", "rev-vdW-DF2": -1.34, "r²SCAN+rVV10": -1.34, "optB88-vdW": -1.34, "BEEF-vdW": -1.33}, {"member": "R = octyl", "note": "Protons moved as it relaxed. In each cell the molecules have given none to the face, where by the equation they give 1. The values are of the relaxed structure.", "rev-vdW-DF2": -1.25, "r²SCAN+rVV10": -1.27, "optB88-vdW": -1.26, "BEEF-vdW": -1.26}, {"member": "R = 1H,1H,2H,2H-perfluorodecyl", "note": "Protons moved as it relaxed. In each cell the molecules have given none to the face, where by the equation they give 1. The values are of the relaxed structure.", "rev-vdW-DF2": -0.62, "r²SCAN+rVV10": -0.63, "optB88-vdW": -0.63, "BEEF-vdW": -0.63}, {"member": "R = 11-aminoundecyl", "note": "Protons moved as it relaxed. In each cell the molecules have given none to the face, where by the equation they give 1. The values are of the relaxed structure.", "rev-vdW-DF2": -1.11, "r²SCAN+rVV10": -1.13, "optB88-vdW": -1.12, "BEEF-vdW": -1.12}, {"member": "R = 11-hydroxyundecyl", "note": "Protons moved as it relaxed. In each cell the molecules have given none to the face, where by the equation they give 1. The values are of the relaxed structure.", "rev-vdW-DF2": -1.23, "r²SCAN+rVV10": -1.25, "optB88-vdW": -1.24, "BEEF-vdW": -1.24}, {"member": "R = undec-10-enyl", "note": "Protons moved as it relaxed. In each cell the molecules have given none to the face, where by the equation they give 1. The values are of the relaxed structure.", "rev-vdW-DF2": -0.99, "r²SCAN+rVV10": -1.01, "optB88-vdW": -1.0, "BEEF-vdW": -1.0}, {"member": "R = undecyl", "note": "Protons moved as it relaxed. In each cell the molecules have given none to the face, where by the equation they give 1. The values are of the relaxed structure.", "rev-vdW-DF2": -1.24, "r²SCAN+rVV10": -1.25, "optB88-vdW": -1.24, "BEEF-vdW": -1.24}, {"member": "R = 12,12,12-trifluorododecyl", "note": "Protons moved as it relaxed. In each cell the molecules have given none to the face, where by the equation they give 1. The values are of the relaxed structure.", "rev-vdW-DF2": -0.96, "r²SCAN+rVV10": -0.97, "optB88-vdW": -0.97, "BEEF-vdW": -0.97}, {"member": "R = biphenyl-4-yl", "note": "Protons moved as it relaxed. In each cell the molecules have given none to the face, where by the equation they give 1. The values are of the relaxed structure.", "rev-vdW-DF2": -1.09, "r²SCAN+rVV10": -1.1, "optB88-vdW": -1.09, "BEEF-vdW": -1.1}, {"member": "R = dodecyl", "note": "Protons moved as it relaxed. In each cell the molecules have given none to the face, where by the equation they give 1. The values are of the relaxed structure.", "rev-vdW-DF2": -1.12, "r²SCAN+rVV10": -1.13, "optB88-vdW": -1.12, "BEEF-vdW": -1.12}, {"member": "R = octadecyl", "note": "Protons moved as it relaxed. In each cell the molecules have given none to the face, where by the equation they give 1. The values are of the relaxed structure.", "rev-vdW-DF2": -1.12, "r²SCAN+rVV10": -1.13, "optB88-vdW": -1.12, "BEEF-vdW": -1.12}], "agreement": {"margin": 0.3, "all methods": {"on_each_member's_sign": {"agree": 16, "disagree": 0}, "on_each_pair's_order": {"agree": 39, "disagree": 0, "too_close_to_tell": 81}}, "r²SCAN+rVV10 against rev-vdW-DF2": {"on_each_member's_sign": {"agree": 16, "disagree": 0}, "on_each_pair's_order": {"agree": 39, "disagree": 0, "too_close_to_tell": 81}, "mean_difference": -0.0125, "mean_absolute_difference_as_percent_of_the_mean_size": 1.2, "mean_absolute_difference_in_changes_between_members_as_percent_of_their_mean_size": null}, "optB88-vdW against rev-vdW-DF2": {"on_each_member's_sign": {"agree": 16, "disagree": 0}, "on_each_pair's_order": {"agree": 39, "disagree": 0, "too_close_to_tell": 81}, "mean_difference": -0.00438, "mean_absolute_difference_as_percent_of_the_mean_size": 0.4, "mean_absolute_difference_in_changes_between_members_as_percent_of_their_mean_size": null}, "BEEF-vdW against rev-vdW-DF2": {"on_each_member's_sign": {"agree": 16, "disagree": 0}, "on_each_pair's_order": {"agree": 39, "disagree": 0, "too_close_to_tell": 81}, "mean_difference": -0.00438, "mean_absolute_difference_as_percent_of_the_mean_size": 0.7, "mean_absolute_difference_in_changes_between_members_as_percent_of_their_mean_size": null}}}]}